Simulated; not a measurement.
{"material": "P6/mmm SrAg₅(10-10) on I4₁/amd TiO₂(101)", "family": "metals on semiconductors and insulators", "design": {"substrate": "TiO2 I4_1/amd", "film": "SrAg5", "fit": 1}, "method": "One abrupt interface between two stoichiometric slabs in vacuum, at 0 K, with the film strained to the substrate. Indices are on the axes of each space group's standard setting. Each crystal was relaxed beforehand in r²SCAN+rVV10 in VASP. The learned potential PET-MAD ranked its faces and endings, and with D3 chose the arrangement, and but for magnetic metals and some other magnets set the film's thinning and inner displacements and each slab's far face, which DFT holds as they are. r²SCAN+rVV10 in our DFT code (PAW, 480 eV, dipole correction) relaxed up to 6 Å on each side of the interface, and the same atoms of each slab alone, for up to three pairs of endings. The values are those of the pair with the highest work of separation less the cost of its two cuts, which is the potential's less what the bare slabs gain in DFT. Band edges are those of the unstrained bulk crystals in HSE06, plus any spin–orbit shift from r²SCAN in VASP, lined up by the atoms' potentials in each slab's middle, and followed to the interface along any field there.", "check_against_measurements": {"summary": "The barriers were compared with published measurements on 249 pairs, whatever face was measured and with a pair's two barriers related by its measured gap, and were 0.45 eV off for electrons and 0.53 for holes (root mean square), with the largest misses on wide gaps. Their differences between two substrates under one metal beat predicting none, though for electrons only narrowly without the gaps of over 5 eV, but those between two metals on one substrate didn't: they were 0.44 eV off against 0.38, though 70% of those measured at 0.2 eV or more had the right sign. The works were compared with those of 62 pairs, mostly from liquid drops on ceramics or glass and then raised by 28% (the median by which the solid metals' calculated surface energies exceed their liquids' measured surface tensions), and were 0.76 J/m² too high on average, most of all on nitrides, SiC and diamond, and their differences were worse than predicting none (1.04 against 0.54 J/m²). The dipole is unchecked. Where two metals' barriers were calculated to differ by 0.65 eV or more, the measured difference was typically a third of that, so a ranking of metals is the calculation's, and may not hold in real contacts. The 25 electron barriers that were calculated at 0.6 eV or less, with 1.5 eV or more for holes, were 0.5 eV too low on average. About a fifth of the library was added after this comparison: most of its magnets, ordered alloys and semimetals, every crystal of over 24 atoms, and those with Pr, Nd or a noble gas. Eleven electron barriers with those metals, seven of them Cr's, were then 0.77 eV off, or 0.43 without Cr on BN, which was 2.2 eV too low. Three more were stopped unfinished.", "properties": {"electron barrier": {"bar": "missed, with an error in a change of substrate of 0.63 eV, against a bar of 0.40 and 1.31 for predicting no change", "least_change_taken_as_resolved": "0.65 eV"}, "hole barrier": {"bar": "missed, with an error in a change of substrate of 0.80 eV, against a bar of 0.40 and 1.71 for predicting no change", "least_change_taken_as_resolved": "0.8 eV"}}, "failed": {"a barrier's change between two metals on one substrate": "an error of 0.44 eV, against a bar of 0.40 and 0.38 for predicting no change", "work of separation": "an error in a change of 1.04 J/m², against a bar of 0.45 and 0.54 for predicting no change"}}, "known_limit": "Against measurements of liquid metals on crystals with a gap, this method's works of separation did worse than predicting no change. They are those of ideal, clean faces, and can be many times the measured ones, above all on diamond, SiC and nitrides. Our DFT code often warns that a k-mesh, which is shifted off Γ, lacks the crystal's symmetry. For 107 bulk crystals with that warning, the HSE06 gaps were within 0.1 eV of VASP's. Its effect on the slabs is untested.", "warnings": ["Nothing tests how far the two crystals would react in time, or whether this interface could be grown. Other faces, endings or oxygen contents can give very different values."], "caution": "Some of these results are doubtful; see the notes after them.", "substrate": {"formula": "TiO2", "space_group": "I4_1/amd", "lattice_lengths_A": [3.785, 3.785, 9.516], "face": "(101)", "cells_in_the_ending": 1, "outer_planes_before_relaxing": "O, TiO at 0.8 Å, TiO at 1.5 Å, O at 2.3 Å", "on_the_relaxed_bare_face": "each element's outermost atom lies at a depth of 0.0 Å for O and 0.8 Å for Ti", "hse06_gap_eV": 3.59, "r2scan_rvv10_gap_without_spin_orbit_coupling_eV": 2.48, "spin_orbit_coupling_included": false, "bare_ionisation_energy_eV": 8.53, "bare_electron_affinity_eV": 4.94}, "film": {"formula": "SrAg5", "space_group": "P6/mmm", "lattice_lengths_A": [5.697, 5.697, 4.548], "face": "(10-10)", "cells_in_the_ending": 1, "outer_planes_before_relaxing": "SrAg, Ag at 1.6 Å, Ag₂ at 2.5 Å", "on_the_relaxed_bare_face": "each element's outermost atom lies at a depth of 0.0 Å for Sr and 0.1 Å for Ag", "note": "The lattice lengths are the unstrained crystal's, and the bare levels the strained film's.", "bare_work_function_eV": 3.06}, "fit": "3 cells of SrAg₅(10-10) on 4 of TiO₂(101), with [1-210] along [1-1-1], in 77.5 Å² and 198 atoms; the film is strained by +4.2% and −4.2% in the plane and +0.2% along its normal", "values": {"electron_barrier_eV": 0.03, "hole_barrier_eV": 3.57, "work_of_separation_J_per_m2": 1.34, "shortest_distance_across_A": 2.42, "interface_dipole_eV": -1.9}, "standard_errors": {"electron_barrier_eV": 0.2, "hole_barrier_eV": 0.2, "interface_dipole_eV": 0.2}, "definitions": {"electron_barrier_eV": "The substrate's conduction edge less the Fermi level.", "hole_barrier_eV": "The Fermi level less the substrate's valence edge.", "work_of_separation_J_per_m2": "The energy to part the interface into two relaxed slabs, with the film still strained.", "shortest_distance_across_A": "The shortest distance between an atom of the substrate and one of the film.", "interface_dipole_eV": "How far joining raises the film's levels against the substrate's, from where a common vacuum level puts them.", "standard_errors": "Rough allowances for tied endings, a field in a slab, charge in r²SCAN's bands or a semimetal's gap on the k-mesh. They aren't statistical, and leave out the method's own error."}, "search": ["the learned potential PET-MAD, with D3's dispersion, relaxed 32 placings of 2 pairs of endings, and has a work of separation of 1.46 J/m² for this one", "TiO₂ ends, before relaxing and in one cell of its face, in O, TiO at 0.8 Å, TiO at 1.5 Å, O at 2.3 Å", "SrAg₅ ends, before relaxing and in one cell of its face, in SrAg, Ag at 1.6 Å, Ag₂ at 2.5 Å"], "other_endings": ["in the same DFT with SrAg₅ ending in Ag, Ag₂ at 0.8 Å, Ag at 1.6 Å, which ranks 0.73 J/m² behind: electron barrier 0.17 eV, hole barrier 3.42 eV, dipole −0.84 eV and work of separation 0.61 J/m², with a bare work function of 4.27 eV for SrAg₅ and Ag–O nearest across (its joined cell's furthest atom, of O, moved 0.25 Å; less sure, for charge in r²SCAN's own bands)"], "bonding": "shortest distance across 2.42 Å (Sr–O, the film's atom first); contacts within 1.17 times their covalent radii and 0.7 Å of both atoms' shortest: Sr–O 12.9 per nm² at 2.42–3.03 Å, Ag–O 1.3 per nm² at 2.47 Å, Ag–Ti 2.6 per nm² at 3.05–3.10 Å", "structure": {"cell_A": [[1.893, 5.121, 0.0], [-13.249, 5.121, 0.0], [0.0, 0.0, 48.0]], "symbols": "O Ti O O Ti O O Ti O O Ti O O Ti O O Ti O O Ti O O Ti O O Ti O O Ti O O Ti O O Ti O O Ti O O Ti O O Ti O O Ti O O Ti O O Ti O O Ti O O Ti O O Ti O O Ti O O Ti O O Ti O O Ti O O Ti O O Ti O O Ti O O Ti O O Ti O O Ti O O Ti O O Ti O O Ti O O Ti O O Ti O O Ti O O Ti O O Ti O O Ti O O Ti O O Ti O O Ti O O Ti O O Ti O O Ti O O Ti O O Ti O Ag Ag Ag Ag Sr Ag Ag Ag Ag Ag Sr Ag Ag Ag Ag Ag Sr Ag Ag Ag Ag Ag Sr Ag Ag Ag Ag Ag Sr Ag Ag Ag Ag Ag Sr Ag Ag Ag Ag Ag Sr Ag Ag Ag Ag Ag Sr Ag Ag Ag Ag Ag Sr Ag", "substrate_atoms": 144, "positions_from_the_learned_potential_A": [[-9.47, 6.07, 6.74], [-9.47, 7.68, 7.6], [-7.57, 8.18, 7.38], [-11.36, 4.52, 8.15], [-9.47, 4.89, 8.17], [-9.47, 6.75, 9.11], [-9.46, 4.5, 10.21], [-9.46, 6.26, 11.0], [-7.57, 6.66, 11.13], [-9.46, 8.14, 11.68], [-7.57, 8.51, 11.83], [-9.46, 5.23, 12.56], [-7.57, 8.17, 13.73], [-9.46, 4.9, 14.47], [-7.57, 5.26, 14.61], [-9.46, 6.74, 15.2], [-7.57, 7.11, 15.35], [-9.46, 3.83, 16.08], [-7.57, 6.77, 17.25], [-7.57, 8.62, 17.99], [-9.46, 8.99, 18.13], [-9.46, 5.34, 18.72], [-7.57, 5.71, 18.86], [-7.57, 7.55, 19.6], [-7.57, 5.38, 20.77], [-7.57, 7.22, 21.5], [-9.47, 7.54, 21.7], [-9.46, 3.93, 22.2], [-9.47, 9.45, 22.3], [-7.59, 6.06, 23.18], [-9.44, 8.93, 24.23], [-7.56, 5.58, 25.11], [-9.46, 5.94, 25.23], [-7.52, 7.38, 26.02], [-9.45, 7.86, 25.68], [-9.32, 9.44, 26.71], [-5.68, 6.07, 6.74], [-5.68, 7.68, 7.6], [-5.68, 3.06, 7.38], [-7.57, 4.52, 8.15], [-5.69, 4.89, 8.17], [-5.68, 6.75, 9.11], [-5.68, 4.5, 10.21], [-5.67, 6.26, 11.0], [-3.79, 6.66, 11.13], [-7.57, 3.02, 11.68], [-5.68, 3.39, 11.83], [-5.68, 5.23, 12.56], [-5.68, 3.05, 13.73], [-5.68, 4.9, 14.47], [-3.79, 5.26, 14.61], [-5.68, 6.74, 15.2], [-3.79, 7.11, 15.35], [-5.68, 3.83, 16.08], [-3.79, 6.77, 17.25], [-5.68, 3.5, 17.99], [-7.57, 3.86, 18.13], [-5.68, 5.34, 18.72], [-3.79, 5.71, 18.86], [-5.68, 2.43, 19.6], [-3.79, 5.38, 20.77], [-3.79, 7.22, 21.5], [-5.68, 7.52, 21.69], [-5.68, 3.94, 22.17], [-7.57, 4.33, 22.28], [-3.72, 6.09, 23.15], [-7.54, 3.76, 24.18], [-3.79, 5.64, 25.01], [-5.67, 5.92, 25.16], [-5.66, 2.28, 25.98], [-5.62, 7.85, 25.61], [-7.58, 4.29, 26.64], [-0.0, 0.95, 6.74], [-0.0, 2.56, 7.6], [-11.36, 8.18, 7.38], [-0.0, 4.52, 8.15], [-11.36, 10.01, 8.17], [-0.0, 1.63, 9.11], [-11.36, 9.62, 10.21], [0.0, 1.14, 11.0], [-11.36, 6.66, 11.13], [-0.0, 3.02, 11.68], [-11.36, 8.51, 11.83], [-0.0, 0.11, 12.56], [-11.36, 8.17, 13.73], [-11.36, 10.02, 14.47], [-11.36, 5.26, 14.61], [-0.0, 1.62, 15.2], [-11.36, 7.11, 15.35], [-11.36, 8.95, 16.08], [-11.36, 6.77, 17.25], [-11.36, 8.62, 17.99], [0.0, 3.86, 18.13], [-0.0, 0.22, 18.72], [-11.36, 5.71, 18.86], [-11.36, 7.55, 19.6], [-11.36, 5.38, 20.77], [-11.36, 7.22, 21.5], [0.0, 2.43, 21.68], [-11.36, 9.06, 22.21], [0.01, 4.32, 22.31], [-11.41, 6.08, 23.21], [0.01, 3.81, 24.24], [-11.34, 5.62, 25.1], [0.0, 0.78, 25.52], [-11.35, 7.53, 25.91], [-0.02, 2.8, 25.74], [-0.12, 4.42, 26.7], [-1.9, 6.07, 6.74], [-3.79, 2.56, 7.6], [-1.89, 3.06, 7.38], [-3.79, 4.52, 8.15], [-1.9, 4.89, 8.17], [-3.79, 1.63, 9.11], [-1.89, 4.5, 10.21], [-1.89, 6.26, 11.0], [-1.89, 1.54, 11.13], [-3.79, 3.02, 11.68], [-1.89, 3.39, 11.83], [-1.89, 5.23, 12.56], [-1.89, 3.05, 13.73], [-1.89, 4.9, 14.47], [0.0, 5.26, 14.61], [-3.79, 1.62, 15.2], [-1.89, 1.99, 15.35], [-1.89, 3.83, 16.08], [-1.89, 1.65, 17.25], [-1.89, 3.5, 17.99], [-3.79, 3.86, 18.13], [-1.89, 5.34, 18.72], [0.0, 5.71, 18.86], [-1.89, 2.43, 19.6], [0.0, 5.38, 20.77], [-1.89, 2.1, 21.5], [-3.77, 2.42, 21.66], [-1.89, 3.93, 22.22], [-3.78, 4.3, 22.26], [-1.89, 0.96, 23.2], [-3.84, 3.79, 24.17], [-0.01, 5.64, 25.08], [-1.89, 5.95, 25.42], [-1.92, 2.4, 25.79], [-3.79, 2.86, 25.67], [-3.85, 4.45, 26.61], [-11.48, 9.65, 41.26], [-1.87, 1.52, 40.58], [-0.91, 4.13, 40.58], [-12.43, 7.09, 39.97], [-11.48, 9.65, 38.17], [-1.38, 2.82, 38.17], [-12.42, 7.09, 36.53], [-0.91, 4.1, 35.72], [-1.86, 1.54, 35.72], [-11.47, 9.65, 34.91], [-12.42, 7.09, 33.25], [-0.43, 5.38, 33.25], [-11.49, 9.65, 31.51], [-1.87, 1.47, 30.87], [-0.99, 4.04, 30.84], [-12.41, 7.12, 30.07], [-11.35, 9.69, 28.04], [-1.36, 2.5, 28.46], [-2.65, 6.24, 41.26], [-6.28, 3.23, 40.58], [-5.32, 5.83, 40.58], [-3.59, 3.68, 39.97], [-2.65, 6.24, 38.17], [-5.8, 4.53, 38.17], [-3.59, 3.67, 36.53], [-5.32, 5.81, 35.72], [-6.27, 3.25, 35.72], [-2.64, 6.24, 34.91], [-3.59, 3.68, 33.25], [-4.85, 7.09, 33.25], [-2.66, 6.23, 31.52], [-6.33, 3.31, 30.79], [-5.23, 5.82, 30.7], [-3.69, 3.44, 29.95], [-2.21, 5.53, 28.0], [-5.84, 4.52, 28.32], [-7.07, 7.94, 41.26], [-10.7, 4.94, 40.58], [-9.74, 7.54, 40.58], [-8.01, 5.39, 39.97], [-7.06, 7.95, 38.17], [-10.21, 6.24, 38.17], [-8.0, 5.38, 36.53], [-9.74, 7.51, 35.72], [-10.69, 4.95, 35.72], [-7.06, 7.94, 34.91], [-8.0, 5.38, 33.25], [-9.27, 8.8, 33.25], [-7.04, 7.97, 31.58], [-10.64, 5.05, 30.88], [-9.73, 7.61, 30.86], [-7.91, 5.62, 30.07], [-7.41, 8.55, 28.25], [-10.19, 6.51, 28.45]], "relaxed_positions_A": [[-9.47, 6.07, 6.74], [-9.47, 7.68, 7.6], [-7.57, 8.18, 7.38], [-11.36, 4.52, 8.15], [-9.47, 4.89, 8.17], [-9.47, 6.75, 9.11], [-9.46, 4.5, 10.21], [-9.46, 6.26, 11.0], [-7.57, 6.66, 11.13], [-9.46, 8.14, 11.68], [-7.57, 8.51, 11.83], [-9.46, 5.23, 12.56], [-7.57, 8.17, 13.73], [-9.46, 4.9, 14.47], [-7.57, 5.26, 14.61], [-9.46, 6.74, 15.2], [-7.57, 7.11, 15.35], [-9.46, 3.83, 16.08], [-7.57, 6.77, 17.25], [-7.57, 8.62, 17.99], [-9.46, 8.99, 18.13], [-9.46, 5.34, 18.72], [-7.57, 5.71, 18.86], [-7.57, 7.55, 19.6], [-7.57, 5.38, 20.77], [-7.57, 7.22, 21.5], [-9.47, 7.55, 21.68], [-9.47, 3.93, 22.22], [-9.47, 9.43, 22.32], [-7.58, 6.08, 23.18], [-9.47, 8.96, 24.26], [-7.57, 5.64, 25.06], [-9.47, 5.95, 25.28], [-7.53, 7.42, 26.0], [-9.47, 7.88, 25.74], [-9.33, 9.5, 26.71], [-5.68, 6.07, 6.74], [-5.68, 7.68, 7.6], [-5.68, 3.06, 7.38], [-7.57, 4.52, 8.15], [-5.69, 4.89, 8.17], [-5.68, 6.75, 9.11], [-5.68, 4.5, 10.21], [-5.67, 6.26, 11.0], [-3.79, 6.66, 11.13], [-7.57, 3.02, 11.68], [-5.68, 3.39, 11.83], [-5.68, 5.23, 12.56], [-5.68, 3.05, 13.73], [-5.68, 4.9, 14.47], [-3.79, 5.26, 14.61], [-5.68, 6.74, 15.2], [-3.79, 7.11, 15.35], [-5.68, 3.83, 16.08], [-3.79, 6.77, 17.25], [-5.68, 3.5, 17.99], [-7.57, 3.86, 18.13], [-5.68, 5.34, 18.72], [-3.79, 5.71, 18.86], [-5.68, 2.43, 19.6], [-3.79, 5.38, 20.77], [-3.79, 7.22, 21.5], [-5.68, 7.54, 21.67], [-5.68, 3.94, 22.19], [-7.57, 4.31, 22.29], [-3.75, 6.1, 23.16], [-7.55, 3.8, 24.2], [-3.81, 5.67, 25.0], [-5.67, 5.94, 25.24], [-5.67, 2.31, 25.97], [-5.63, 7.9, 25.65], [-7.57, 4.31, 26.67], [-0.0, 0.95, 6.74], [-0.0, 2.56, 7.6], [-11.36, 8.18, 7.38], [-0.0, 4.52, 8.15], [-11.36, 10.01, 8.17], [-0.0, 1.63, 9.11], [-11.36, 9.62, 10.21], [0.0, 1.14, 11.0], [-11.36, 6.66, 11.13], [0.0, 3.02, 11.68], [-11.36, 8.51, 11.83], [0.0, 0.11, 12.56], [-11.36, 8.17, 13.73], [-11.36, 10.02, 14.47], [-11.36, 5.26, 14.61], [0.0, 1.62, 15.2], [-11.36, 7.11, 15.35], [-11.36, 8.95, 16.08], [-11.36, 6.77, 17.25], [-11.36, 8.62, 17.99], [0.0, 3.86, 18.13], [0.0, 0.22, 18.72], [-11.36, 5.71, 18.86], [-11.36, 7.55, 19.6], [-11.36, 5.38, 20.77], [-11.36, 7.22, 21.5], [-0.0, 2.44, 21.67], [-11.36, 9.06, 22.23], [0.0, 4.3, 22.31], [-11.4, 6.1, 23.2], [-0.01, 3.83, 24.26], [-11.35, 5.65, 25.07], [-0.01, 0.8, 25.49], [-11.37, 7.53, 25.94], [-0.03, 2.81, 25.77], [-0.12, 4.45, 26.71], [-1.9, 6.07, 6.74], [-3.79, 2.56, 7.6], [-1.89, 3.06, 7.38], [-3.79, 4.52, 8.15], [-1.9, 4.89, 8.17], [-3.79, 1.63, 9.11], [-1.89, 4.5, 10.21], [-1.89, 6.26, 11.0], [-1.89, 1.54, 11.13], [-3.79, 3.02, 11.68], [-1.89, 3.39, 11.83], [-1.89, 5.23, 12.56], [-1.89, 3.05, 13.73], [-1.89, 4.9, 14.47], [0.0, 5.26, 14.61], [-3.79, 1.62, 15.2], [-1.89, 1.99, 15.35], [-1.89, 3.83, 16.08], [-1.89, 1.65, 17.25], [-1.89, 3.5, 17.99], [-3.79, 3.86, 18.13], [-1.89, 5.34, 18.72], [0.0, 5.71, 18.86], [-1.89, 2.43, 19.6], [0.0, 5.38, 20.77], [-1.89, 2.1, 21.5], [-3.78, 2.43, 21.65], [-1.89, 3.93, 22.22], [-3.78, 4.29, 22.27], [-1.89, 0.98, 23.19], [-3.82, 3.82, 24.18], [-0.02, 5.67, 25.05], [-1.91, 5.97, 25.41], [-1.94, 2.38, 25.86], [-3.8, 2.88, 25.69], [-3.83, 4.45, 26.63], [-11.45, 9.67, 41.29], [-1.84, 1.54, 40.62], [-0.88, 4.15, 40.62], [-12.4, 7.11, 40.0], [-11.45, 9.67, 38.2], [-1.35, 2.84, 38.2], [-12.39, 7.11, 36.57], [-0.88, 4.12, 35.76], [-1.83, 1.56, 35.76], [-11.45, 9.67, 34.95], [-12.39, 7.11, 33.29], [-0.41, 5.4, 33.29], [-11.46, 9.67, 31.54], [-1.85, 1.49, 30.9], [-0.97, 4.06, 30.88], [-12.38, 7.14, 30.07], [-11.35, 9.72, 28.04], [-1.34, 2.52, 28.51], [-2.62, 6.26, 41.29], [-6.25, 3.25, 40.62], [-5.29, 5.85, 40.62], [-3.57, 3.7, 40.0], [-2.62, 6.26, 38.2], [-5.77, 4.55, 38.2], [-3.56, 3.69, 36.57], [-5.3, 5.83, 35.76], [-6.24, 3.27, 35.76], [-2.61, 6.25, 34.95], [-3.56, 3.69, 33.29], [-4.82, 7.11, 33.29], [-2.64, 6.25, 31.55], [-6.31, 3.33, 30.81], [-5.21, 5.83, 30.75], [-3.66, 3.45, 29.97], [-2.16, 5.52, 28.01], [-5.79, 4.57, 28.36], [-7.04, 7.96, 41.29], [-10.67, 4.95, 40.62], [-9.71, 7.56, 40.62], [-7.98, 5.4, 40.0], [-7.03, 7.96, 38.2], [-10.19, 6.26, 38.2], [-7.98, 5.4, 36.57], [-9.71, 7.53, 35.76], [-10.66, 4.97, 35.76], [-7.03, 7.96, 34.95], [-7.98, 5.4, 33.29], [-9.24, 8.81, 33.29], [-7.02, 7.98, 31.6], [-10.62, 5.07, 30.9], [-9.71, 7.62, 30.9], [-7.88, 5.66, 30.04], [-7.44, 8.63, 28.24], [-10.13, 6.6, 28.48]], "largest_force_eV_per_A": 0.046}, "notes_on_the_results": {"warnings": ["The Fermi level has reached r²SCAN's own conduction band, whose carriers hold it back, so the barriers are less sure. The edges are read just behind the relaxed atoms."]}, "run_times": ["structure search with the learned potential PET-MAD and D3 (198 atoms): 468 s on 16 vCPUs (AMD EPYC).", "r²SCAN+rVV10 potentials and edges of a bulk crystal in our DFT code (6 atoms): 7 s on 16 vCPUs (Intel Xeon).", "HSE06 band edges of a bulk crystal in our DFT code (6 atoms): 8 s on 16 vCPUs (AMD EPYC).", "r²SCAN+rVV10 relaxation of a slab in our DFT code, 5 runs (54 to 198 atoms): 94 to 822 s each on 16 vCPUs (AMD EPYC, Intel Xeon).", "r²SCAN+rVV10 single point of a slab in our DFT code, 5 runs (54 to 198 atoms): 77 to 549 s each on 16 vCPUs (AMD EPYC, Intel Xeon)."]}